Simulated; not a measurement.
{"formula": "Pr2H4S", "space_group": "R-3m", "property": "effective masses", "method": {"name": "r²SCAN without spin–orbit coupling or phonons, as the bare bands' conductivity masses, averaged over each edge's carriers at 300 K", "program": "Our DFT code and BoltzTraP2 26.3.1", "known_error": "We have no test with 4f electrons in the core, and in our tests against HSE06 with spin–orbit coupling, r²SCAN's mean masses were 8% off for the electrons of 12 semiconductors and 13% off for the holes of nine, which were mostly too light."}, "notes": ["A carrier's mass is the harmonic mean over directions.", "The distance to the next band is the least at one k-point, among the states within 0.1 eV of the edge.", "Real 4f levels, which are left out, can lie within the gap, and then take the place of a band edge.", "Coordinates of k are in the reciprocal axes of the conventional cell.", "The remaining notes are on the crystal's structure and ground state.", "Pr is calculated as trivalent, with its 4f electrons held in the core, so their moment and levels are left out. Its PAW file is pslibrary's, regenerated with an added f projector that was set by agreement with VASP.", "The gap in r²SCAN is typically 20 to 30% too narrow, by our tests."], "structure": {"cell": {"a": 3.945, "c": 21.842}, "sites": [["Pr", "6c", 0, 0, 0.2451], ["H", "6c", 0, 0, 0.1368], ["H", "6c", 0, 0, 0.4315], ["S", "3a", 0, 0, 0]], "relaxed_in": "r²SCAN", "starting_structure": "a guess, made by putting other elements into another crystal's structure, and relaxing or resizing it with learned potentials"}, "values": {"electron_mass_mₑ": 0.52, "electron_masses_by_direction_mₑ": {"in the ab plane": 0.56, "along c": 0.47}, "electron_density_of_states_mass_mₑ": 1.9, "effective_density_of_conduction_states_at_300_K_per_cm3": 6.6e+19, "conduction_bottom_at": "near k = (0.14, 0.14, 0)", "distance_to_the_next_conduction_band_eV": 0.0, "hole_mass_mₑ": 0.19, "hole_masses_by_direction_mₑ": {"in the ab plane": 0.13, "along c": 2.0}, "hole_density_of_states_mass_mₑ": 0.29, "effective_density_of_valence_states_at_300_K_per_cm3": 3.9e+18, "valence_top_at": "Γ", "distance_to_the_next_valence_band_eV": 1.56}, "ground_state": {"method": "r²SCAN", "program": "our DFT code", "energy_above_hull_meV_per_atom": 0, "magnetic_order_without_4f_moments": "none"}, "run_times": {"this_property": ["Our DFT code, r²SCAN single point with band energies, 7 runs (7 atoms, 108 k-points): from 5 s (bands at 1 k-point) to 13 s (bands at 320 k-points) on 4 vCPUs (Intel Xeon), summing to 68 s.", "BoltzTraP2, band interpolation and Boltzmann transport (7 atoms, 3 bands, 738 irreducible k-points): 36 s on 4 vCPUs (Intel Xeon).", "Together these used 6.9 vCPU-minutes."]}}